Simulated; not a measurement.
{"series": "Pairs of an interstitial H with a defect on a site of Ge in quartz-type GeO2, at the charge 0", "what_changes": "the partner", "about": "These values are gathered from the members' own records, and the series may have further members that aren't given here. A pair of members is compared in the methods that have both. The methods disagree on it if two put it in opposite orders, each by more than any stated margin, and it's otherwise too close to tell if one is within that margin. Signs are counted likewise. A percentage is null where the mean size is within the margin. Agreement between methods doesn't show that they're right.", "quantities": [{"quantity": "the relaxation volume, in Å³", "methods_and_checks": ["Plane-wave PAW DFT, from supercells' stresses, with each method on its own lattice. Against measurements, and as a share of their mean size, HSE06 missed the volumes of 12 dopants in Si, Ge, GaAs and diamond by 20% on average, the pressure shifts of 16 levels in Si, Ge, GaAs and InP by 19%, and the traceless dipoles of 6 defects in Si and diamond by 26%, with every clear sign right. Most of those levels' shifts are largely the band's own. No other host was checked, and so no oxide or nitride."], "members": [{"member": "Al on a site of Ge", "HSE06": 6.0, "DD-r²SCAN": 5.2, "r²SCAN": 4.7, "HSEsol": 4.8}, {"member": "Y on a site of Ge", "HSE06": 24.5, "DD-r²SCAN": 21.5, "r²SCAN": 19.3}, {"member": "a vacancy of Ge", "HSE06": -11.2, "DD-r²SCAN": -12.6, "r²SCAN": -11.8}], "agreement": {"margin": 0.7, "all methods": {"on_each_member's_sign": {"agree": 3, "disagree": 0}, "on_each_pair's_order": {"agree": 3, "disagree": 0}}, "DD-r²SCAN against HSE06": {"on_each_member's_sign": {"agree": 3, "disagree": 0}, "on_each_pair's_order": {"agree": 3, "disagree": 0}, "mean_difference": -1.73, "mean_absolute_difference_as_percent_of_the_mean_size": 12.5, "mean_absolute_difference_in_changes_between_members_as_percent_of_their_mean_size": 6.2}, "r²SCAN against HSE06": {"on_each_member's_sign": {"agree": 3, "disagree": 0}, "on_each_pair's_order": {"agree": 3, "disagree": 0}, "mean_difference": -2.37, "mean_absolute_difference_as_percent_of_the_mean_size": 17.0, "mean_absolute_difference_in_changes_between_members_as_percent_of_their_mean_size": 12.9}}}]}